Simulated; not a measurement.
{"film": "amorphous In–Ga oxide (In:Ga = 1:5)", "defect": "one added O", "series": "Added O atoms in amorphous In–Ga oxide (In:Ga = 1:5), from site to site", "method": "Plane-wave PAW DFT in our DFT code, at the one k-point (¼, ¼, ¼) and at the film's own fixed lattice. r²SCAN found the structures, with the middle of a smooth cutoff at 330 eV in the searches and then at 540 eV. HSE06, DD-PBE0 and HISS are single points at those structures, at 510 eV. DD-PBE0 has 1/ε∞ = 0.298 of exact exchange, by the film's calculated ε∞, and HISS is a double range-separated hybrid. An even number of electrons was relaxed without spin, and then tested for a lower magnetic state in r²SCAN, but in the hybrids only at a peroxide's saddles with a narrow gap. \"HSE06, relaxed\" is no single point, but has each structure converged again in HSE06. At each charge DFT relaxed starting structures about the site. Where a first round of those gave a form of the wanted sort, with an even number of electrons, a learned potential proposed more. The lowest form of that sort was taken, which needn't be the lowest in the cell. Where hops were searched, it then settled, step by step, into any lower minimum that it reaches with its charge kept, either over less than 0.2 eV or, if that minimum is no hop away, by a way no higher than its lowest hop. The film wasn't annealed about it. At −2 the added O is an oxide ion like the rest, and is taken to be the one that is left over when all O are matched to the perfect film's sites by the least movement. At 0 two O are bonded, as a peroxide. The first starts lay within about 3.5 Å of the chosen O, and were followed wherever they relaxed to. The charge −1, which has one hole within 4.2 Å of the added O, was searched from their forms. A single hole counts as trapped if two atoms have at least 0.45 of its spin in r²SCAN, by Hirshfeld's moments. r²SCAN tends to spread a hole, and to distort the film too little about it. It may find none where a hybrid would, and the hybrids' single points may bind one too weakly. That, or a missed form, would make the correlation energy U too low. So a hole was also relaxed in HSE06 directly, with the metals pushed back from one O near the defect, and the spin set there. It began from r²SCAN's lowest minimum, or from the form with no hole, and r²SCAN's starts may include its result. In \"HSE06, relaxed\", levels and comparisons between sites take the lower of the two forms, unless that hole went over 4.2 Å away. Where it's over 0.1 eV the lower, those comparisons leave out the other methods' values that involve this charge, as a film's means always do. They leave out those values in every method where HSE06's hole didn't stay at the defect, and r²SCAN's lies over 0.2 eV above one that spread or went elsewhere. A hop moves the defect by over 1.5 Å, or changes which anions are bonded to each other. It keeps its charge all the way, and in r²SCAN has a barrier back of at least 0.15 eV. Ways on which the charge leaves for a band weren't aimed at, and don't count. An oxide ion often moves by pushing on the next, so any O within 3 Å of it may make that move. But where the spare's own place moves no more than 1.5 Å, it's called a rearrangement, and isn't ranked among the ion's hops. A peroxide's paths were searched without spin, so a lower one on which its two holes part would be missed. A hop's barrier is r²SCAN's highest saddle over the start, with no zero-point energy or correction for images. Where it has several, those within 0.1 eV of that one were tested too, and some lower ones, as where its prefactor is large. So was every saddle at which a peroxide's bond is over 1.6 Å long, or shared with a third O, as the hybrids raise those. Its rate adds the waiting time over any of them that lengthens the wait by a quarter or more in some method. An untested one may still be the slowest. A rate is along that one way, and counts no time in any minimum but the start. A hop's end may fall further. A single hop may be undone, so these aren't the activation energies of diffusion. Climbing-image nudged elastic bands (NEBs) ran towards the likeliest neighbouring minima. A saddle was sought at each hump, and any that converged was relaxed down both sides, until saddles, or NEBs with no hump, joined the two ends, or a few rounds had run. The lowest hops found are given, with each sort of end in turn. Rates are from harmonic transition-state theory with quantum modes and no thermal expansion, times Skodje and Truhlar's tunnelling factor for a parabolic barrier. A prefactor is one saddle's rate divided by exp(−barrier/kT), so it includes the zero-point energy, which the barrier leaves out. Every method's rate has r²SCAN's prefactor, in which any other mode within 15 cm⁻¹ of zero counts as 15. The modes are the whole cell's, at the lower cutoff. Structures and charges are r²SCAN's. A way that was still unjoined after a few rounds of NEBs was dropped, unless those put it under every joined hop, in which case more were run. In, Ga and Zn count as bonded to O, F or N within 2.65, 2.35 and 2.5 Å, and to Cl within 0.35 more. Two anions are bonded within 2.1 Å, or 2.3 with Cl. A metal's count of O leaves out an added O₂. Its bond to O is broken or made if it passes that length by 0.15 Å on both sides.", "film's_making": "The film is modelled by 8 cubic, periodic and stoichiometric cells of 180 atoms, with no surface and no hydrogen of their own. A learned potential cooled each from a melt, at 10 K/ps from 1,900 to 700 K, at no pressure. r²SCAN relaxed the cells to zero pressure, though a cube keeps a shear stress of about 1 GPa, and aged them: it put a vacancy (neutral, and +2) or a proton at each O, or a hydride beside each metal atom, relaxed, undid that and relaxed again, and kept any form that was over 0.04 eV lower with no O–O or metal–metal bond. A wider search can still find lower ones. A sputtered or ALD film isn't made so, and its structure may differ.", "known_errors": "At 14 sites of seven such defects in two compositions, r²SCAN's search was repeated with about twice the starts and paths. Two, of F and Cl in an O's place, found lower starts and hadn't ended. Of the others' 14 lowest barriers, eight stayed within 0.05 eV, and six fell, by 3 to 23%, so a lower hop is often missed. Converged again in cells four times as large, in r²SCAN at the lower cutoff, 13 barriers moved by 0.06 eV (root mean square; 4% of their mean), and one of them by about 20%. Another, which moves 26 atoms, didn't converge there. At the same structures, 94 r²SCAN barriers, none of them O₂'s, differed in VASP by 0.05 eV (root mean square; 4% of their mean), and the oxide ion's by 9%. Against the RPA at the same structures, 131 barriers of F, Cl, N₂ and the oxide ion differed by 8% in r²SCAN, 4% in HSE06, 5% in DD-PBE0 and 14% in HISS (root mean squares, over their mean of 1.3 eV). But 31 of a peroxide were on average 5% under the RPA's in r²SCAN, and 28% over it in HSE06, 33% in DD-PBE0 and 55% in HISS. These defects' prefactors weren't tested, and nor was the harmonic approximation.", "lab_check": "We know of no measured barrier or rate that is surely this defect's, so these values are unchecked.", "cell": {"atoms": "In12 Ga60 O108", "side_Å": 13.06, "film's_density_g/cm³": 5.5}, "site": "cell 4, site 140, an O that was chosen at random, apart from its cell's others", "charges": [{"charge": "−2", "start": {"it_is": "an oxide ion", "its_anions": [{"atom": "O", "its_metals_(and_how_many_O_each_has)": "Ga at 1.91 Å (5 O), Ga at 1.94 Å (5 O), In at 2.10 Å (6 O)", "Bader_charge_e": -1.28}]}, "other_charges'_lowest_forms,_with_electrons_at_the_conduction_edge": {"0": {"away_Å": 2.2, "over_this_start,_with_that_move_but_no_barrier_eV": {"r²SCAN": 2.68, "HSE06": 2.95, "DD-PBE0": 3.87, "HISS": 3.5, "HSE06, relaxed": 2.99}}, "−1": {"away_Å": 0.9, "over_this_start,_with_that_move_but_no_barrier_eV": {"r²SCAN": 1.63, "HSE06": 1.93, "DD-PBE0": 2.39, "HISS": 2.25, "HSE06, relaxed": 1.96}}}, "search": "22 relaxations at neighbouring places, 16 NEBs and 19 saddles, some of which may be the same", "hops": [{"hop": "the spare oxide ion moves on", "the_spare's_place_moves,_whichever_O_takes_it,_by_Å": 4.02, "saddles_on_the_way": 2, "film's_change": {"furthest_move": "O by 1.85 Å", "move_over_0.5_Å": "6 O", "bonds_broken": "1 In–O and 6 Ga–O", "bonds_made": "1 In–O and 3 Ga–O"}, "saddle": {"its_unstable_mode_moves_most": "O", "moving_O's_metals": "Ga at 1.81 Å (5 O), Ga at 2.03 Å (6 O), In at 2.31 Å (7 O)", "atoms_within_3.5_Å_of_the_moving_O_xyz": "O 0.00 0.00 0.00; Ga 0.71 0.35 1.63; Ga -0.22 1.44 -1.42; In -1.44 -1.27 -1.27; O -2.06 0.91 -1.01; Ga -2.18 1.06 0.81; O -0.16 -0.12 -2.68; O 1.59 2.03 -0.94; O 0.78 -1.50 2.22; Ga 0.65 -2.71 0.46; O -1.39 0.51 2.45; O 0.59 -2.43 -1.41; O 0.58 2.25 1.85; O 2.63 0.25 1.39; O -1.25 -2.73 0.37; Ga 1.29 -1.26 -2.61; In 3.14 0.63 -0.67; O -0.54 3.37 -0.50", "imaginary_wavenumber_cm⁻¹": 110}, "end": {"it_is": "an oxide ion", "its_anions": [{"atom": "O", "its_metals_(and_how_many_O_each_has)": "Ga at 1.87 Å (4 O), Ga at 2.02 Å (5 O), In at 2.36 Å (6 O)", "Bader_charge_e": -1.33}]}, "end_over_the_start_eV": {"r²SCAN": 0.3, "HSE06": 0.31, "DD-PBE0": 0.3, "HISS": 0.24}, "barrier_eV": {"r²SCAN": 0.79, "HSE06": 0.83, "DD-PBE0": 0.85, "HISS": 0.88, "HSE06, relaxed": 0.83}, "barrier's_range_across_methods": {"eV": 0.1, "percent_of_their_mean": 12}, "zero-point_change_eV": -0.02, "other_saddles_that_slow_it": [{"over_r²SCAN's_highest_eV": {"r²SCAN": -0.05, "HSE06": -0.05, "DD-PBE0": -0.05, "HISS": -0.02}, "imaginary_wavenumber_cm⁻¹": 168, "zero-point_change_eV": -0.03, "prefactor_THz": {"100 °C": 24.0, "250 °C": 23.0, "400 °C": 23.0}}], "rates": {"100 °C": {"prefactor_THz": 37.0, "log10_of_the_rate_per_second": {"r²SCAN": 2.8, "HSE06": 2.3, "DD-PBE0": 1.9, "HISS": 1.4, "HSE06, relaxed": 2.3}, "range_in_decades": 1.4}, "250 °C": {"prefactor_THz": 37.0, "log10_of_the_rate_per_second": {"r²SCAN": 5.8, "HSE06": 5.4, "DD-PBE0": 5.2, "HISS": 4.8, "HSE06, relaxed": 5.4}, "range_in_decades": 1.0}, "400 °C": {"prefactor_THz": 37.0, "log10_of_the_rate_per_second": {"r²SCAN": 7.5, "HSE06": 7.1, "DD-PBE0": 7.0, "HISS": 6.6, "HSE06, relaxed": 7.2}, "range_in_decades": 0.8}}, "notes": ["At the end, relaxing in HSE06 led to another structure, with a move of 0.6 Å, so that has no value.", "Its rates count the other saddle given too, while the barrier and the prefactor beside them are those of r²SCAN's highest alone. A height over it is from single points at both saddles, as the search left them, with spin tested only at a narrow gap. Relaxed HSE06 takes HSE06's."]}, {"hop": "the spare oxide ion moves on", "the_spare's_place_moves,_whichever_O_takes_it,_by_Å": 2.43, "saddles_on_the_way": 2, "film's_change": {"furthest_move": "O by 2.43 Å", "move_over_0.5_Å": "7 O and 1 Ga", "bonds_broken": "1 In–O and 4 Ga–O", "bonds_made": "4 Ga–O"}, "saddle": {"its_unstable_mode_moves_most": "O", "moving_O's_metals": "Ga at 1.82 Å (5 O), Ga at 1.85 Å (5 O)", "atoms_within_3.5_Å_of_the_moving_O_xyz": "O 0.00 0.00 0.00; Ga 1.70 -0.33 -0.56; Ga -0.06 -0.64 1.74; O 1.43 -1.76 1.14; O -0.56 1.13 2.38; Ga 0.21 2.38 1.24; O 1.74 2.12 0.23; O -1.92 -1.02 1.85; O 1.85 0.73 -2.13; O 1.76 -1.98 -1.56; Ga -2.37 0.74 2.25; In 0.64 -3.30 -0.23; O -1.20 3.16 0.30; O -1.66 2.06 -2.16; O 3.46 0.10 0.09", "imaginary_wavenumber_cm⁻¹": 73}, "end": {"it_is": "an oxide ion", "its_anions": [{"atom": "O", "its_metals_(and_how_many_O_each_has)": "Ga at 1.86 Å (5 O), Ga at 1.91 Å (5 O), Ga at 1.93 Å (5 O)", "Bader_charge_e": -1.3}]}, "end_over_the_start_eV": {"r²SCAN": 0.58, "HSE06": 0.57, "DD-PBE0": 0.58, "HISS": 0.58}, "barrier_eV": {"r²SCAN": 0.85, "HSE06": 0.83, "DD-PBE0": 0.82, "HSE06, relaxed": 0.83}, "barrier's_range_across_methods": {"eV": 0.08, "percent_of_their_mean": 10}, "zero-point_change_eV": 0.0, "other_saddles_that_slow_it": [{"over_r²SCAN's_highest_eV": {"r²SCAN": -0.12, "HSE06": -0.05, "DD-PBE0": -0.02, "HISS": 0.09}, "imaginary_wavenumber_cm⁻¹": 168, "zero-point_change_eV": -0.03, "prefactor_THz": {"100 °C": 24.0, "250 °C": 23.0, "400 °C": 23.0}}], "rates": {"100 °C": {"prefactor_THz": 17.0, "log10_of_the_rate_per_second": {"r²SCAN": 1.7, "HSE06": 2.0, "DD-PBE0": 2.0, "HISS": 1.8, "HSE06, relaxed": 2.0}, "range_in_decades": 0.3}, "250 °C": {"prefactor_THz": 19.0, "log10_of_the_rate_per_second": {"r²SCAN": 5.0, "HSE06": 5.2, "DD-PBE0": 5.2, "HISS": 5.0, "HSE06, relaxed": 5.2}, "range_in_decades": 0.2}, "400 °C": {"prefactor_THz": 20.0, "log10_of_the_rate_per_second": {"r²SCAN": 6.9, "HSE06": 7.0, "DD-PBE0": 6.9, "HISS": 6.8, "HSE06, relaxed": 7.0}, "range_in_decades": 0.1}}, "notes": ["At the end, relaxing in HSE06 led to another structure, with a move of 0.8 Å, so that has no value.", "Its rates count the other saddle given too, while the barrier and the prefactor beside them are those of r²SCAN's highest alone. A height over it is from single points at both saddles, as the search left them, with spin tested only at a narrow gap. Relaxed HSE06 takes HSE06's."]}], "barriers_of_the_other_hops_that_were_found,_in_r²SCAN_at_the_lower_cutoff_eV": [1.76], "notes": ["r²SCAN's search also met a minimum 0.66 eV under the start, with the defect 7.9 Å away and 11 of the atoms moved by over 0.5 Å."]}, {"charge": "0", "start": {"it_is": "a peroxide ion", "bonds": ["O–O at 1.465 Å"], "its_anions": [{"atom": "O", "its_metals_(and_how_many_O_each_has)": "Ga at 1.89 Å (5 O), In at 2.19 Å (6 O)", "Bader_charge_e": -0.71}, {"atom": "O", "its_metals_(and_how_many_O_each_has)": "Ga at 1.92 Å (5 O), Ga at 1.99 Å (5 O)", "Bader_charge_e": -0.72}]}, "other_charges'_lowest_forms,_with_electrons_at_the_conduction_edge": {"−1": {"away_Å": 2.0, "over_this_start,_with_that_move_but_no_barrier_eV": {"r²SCAN": -1.06, "HSE06": -1.03, "DD-PBE0": -1.47, "HISS": -1.25, "HSE06, relaxed": -1.03}}, "−2": {"away_Å": 2.2, "over_this_start,_with_that_move_but_no_barrier_eV": {"r²SCAN": -2.68, "HSE06": -2.95, "DD-PBE0": -3.87, "HISS": -3.5, "HSE06, relaxed": -2.99}}}, "search": "36 relaxations at neighbouring places, 17 NEBs and 21 saddles, some of which may be the same", "hops": [{"hop": "the O–O bond passes to another pair of O", "saddles_on_the_way": 1, "film's_change": {"furthest_move": "O by 2.58 Å", "move_over_0.5_Å": "2 O", "bonds_broken": "1 In–O and 1 Ga–O", "bonds_made": "1 In–O and 1 Ga–O"}, "saddle": {"its_unstable_mode_moves_most": "O", "bonds": ["O–O at 1.990 Å", "O–O at 1.956 Å"], "its_anions": [{"atom": "O", "its_metals_(and_how_many_O_each_has)": "Ga at 1.82 Å (4 O), Ga at 1.83 Å (4 O)", "Bader_charge_e": -1.08}, {"atom": "O", "its_metals_(and_how_many_O_each_has)": "Ga at 1.93 Å (6 O), Ga at 1.96 Å (5 O), In at 2.18 Å (7 O)", "Bader_charge_e": -1.05}, {"atom": "O", "its_metals_(and_how_many_O_each_has)": "Ga at 1.95 Å (6 O), In at 2.64 Å (7 O)", "Bader_charge_e": -0.62}], "moving_O's_metals": "Ga at 1.95 Å (6 O), In at 2.64 Å (7 O)", "atoms_within_3.5_Å_of_the_moving_O_xyz": "O 0.00 0.00 0.00; Ga -1.13 -0.03 1.60; O 0.29 -1.32 1.42; O -0.70 1.18 -1.44; In 2.33 -1.02 0.70; Ga -0.34 -2.65 0.13; Ga -2.42 0.64 -1.11; O -2.53 0.86 0.71; O -2.05 -1.84 0.48; O 1.34 -2.40 -0.68; O -0.35 1.14 2.85; O 2.44 0.88 1.74; O -2.55 -0.94 -2.07", "imaginary_wavenumber_cm⁻¹": 306}, "end": {"it_is": "a peroxide ion", "bonds": ["O–O at 1.494 Å"], "its_anions": [{"atom": "O", "its_metals_(and_how_many_O_each_has)": "Ga at 1.90 Å (4 O), Ga at 1.92 Å (4 O)", "Bader_charge_e": -0.77}, {"atom": "O", "its_metals_(and_how_many_O_each_has)": "Ga at 2.05 Å (6 O)", "Bader_charge_e": -0.62}]}, "end_over_the_start_eV": {"r²SCAN": 0.25, "HSE06": 0.3, "DD-PBE0": 0.37, "HISS": 0.51, "HSE06, relaxed": 0.32}, "barrier_eV": {"r²SCAN": 1.02, "HSE06": 1.38, "DD-PBE0": 1.51, "HISS": 1.76, "HSE06, relaxed": 1.39}, "barrier's_range_across_methods": {"eV": 0.74, "percent_of_their_mean": 53}, "zero-point_change_eV": -0.09, "rates": {"100 °C": {"prefactor_THz": 100.0, "log10_of_the_rate_per_second": {"r²SCAN": 0.3, "HSE06": -4.6, "DD-PBE0": -6.4, "HISS": -9.8, "HSE06, relaxed": -4.8}, "range_in_decades": 10.0}, "250 °C": {"prefactor_THz": 69.0, "log10_of_the_rate_per_second": {"r²SCAN": 4.0, "HSE06": 0.5, "DD-PBE0": -0.7, "HISS": -3.1, "HSE06, relaxed": 0.4}, "range_in_decades": 7.2}, "400 °C": {"prefactor_THz": 58.0, "log10_of_the_rate_per_second": {"r²SCAN": 6.1, "HSE06": 3.4, "DD-PBE0": 2.5, "HISS": 0.6, "HSE06, relaxed": 3.3}, "range_in_decades": 5.6}}}], "barriers_of_the_other_hops_that_were_found,_in_r²SCAN_at_the_lower_cutoff_eV": [1.27, 1.43, 1.47, 2.22, 2.47], "notes": ["r²SCAN's search also met a minimum 0.16 eV under the start, with the defect 3.0 Å away and 9 of the atoms moved by over 0.5 Å.", "In r²SCAN, HSE06, DD-PBE0, HISS and relaxed HSE06, another charge's lowest form lies under the top of every hop that was found, so it may sooner change its charge in a film that has free electrons. Doing so in place may take more."]}], "note_on_the_runs": "A run of rough relaxations has up to four, with the time of all and the steps of the longest.", "run_times": ["rough r²SCAN relaxations of a search, in our DFT code, 15 runs (181 atoms): 377 to 1,866 s each on 4 vCPUs (AMD EPYC, AMD EPYC 9755, Intel Xeon).", "rough r²SCAN bands, with their saddles and descents, in our DFT code, 33 runs (181 atoms): 272 to 6,179 s each on 4 vCPUs (AMD EPYC, AMD EPYC 9755, Intel Xeon).", "r²SCAN saddle search and single point, in our DFT code, 3 runs (181 atoms): 252 to 420 s each on 8 vCPUs (AMD EPYC, AMD EPYC 9755).", "single points in HSE06, DD-PBE0, HISS, with the search for lower states, in our DFT code, 6 runs (181 atoms): 39 to 72 s each on one H100.", "HSE06 saddle search and single point, in our DFT code, 3 runs (181 atoms): 26 to 37 s each on one H100.", "r²SCAN relaxation and single point, in our DFT code, 3 runs (181 atoms): 231 to 301 s each on 8 vCPUs (AMD EPYC 9755).", "HSE06 relaxation and single point, in our DFT code, 3 runs (181 atoms): 22 to 31 s each on one H100.", "the whole cell's rough r²SCAN force constants, by finite differences, in our DFT code, 6 runs (181 atoms): 193 to 232 s each on one H100.", "single points in r²SCAN, HSE06, DD-PBE0, HISS, with the search for lower states, in our DFT code, 3 runs (181 atoms): 47 to 59 s each on one H100."]}